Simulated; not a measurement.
{"series": "Paramagnetic pairs with an interstitial H in α-Al₂O₃, at the charge +1", "what_changes": "its partner (a small v is a vacancy)", "about": "These values are gathered from the members' own records, and the series may have further members that aren't given here. A pair of members is compared in the methods that have both. The methods disagree on it if two put it in opposite orders, each by more than any stated margin, and it's otherwise too close to tell if one is within that margin. Signs are counted likewise. A percentage is null where the mean size is within the margin. Agreement between methods doesn't show that they're right.", "quantities": [{"quantity": "the principal hyperfine coupling of ²⁷Al, for the shell and along the axis where it's largest in HSE06, in MHz", "methods_and_checks": ["These are calculated by DFT in VASP, in HSE06, a dielectric-dependent PBE0, r²SCAN and PBEsol, all at HSE06's static structure, with no spin–orbit coupling. Even in the hybrids, a small isotropic part can be off by tens of per cent or more for that reason, as each record's tests on radicals show. Each cell has one k-point. For the same spin density a coupling goes as 1/S. Against measured couplings, HSE06's median error in size was 7% for nuclei other than transition-metal guests' own, which passed our check, and 39% for those, which missed it: d³ and d⁵ ions were too small, and the d⁷ and d⁸ ions of Co, Ni and Cu too large."], "members": [{"member": "C_Al, S = 1/2", "note": "never the lowest charge", "HSE06": 16.5, "DD-PBE0": 15.3, "r²SCAN": 17.6, "PBEsol": 22.3}, {"member": "Ca_Al, S = 1/2", "HSE06": -21.8, "DD-PBE0": -24.0, "r²SCAN": -17.8, "PBEsol": -14.5}, {"member": "Cl_O, S = 1/2", "note": "never the lowest charge", "HSE06": -31.1, "DD-PBE0": -32.6, "r²SCAN": -30.7, "PBEsol": -15.5}, {"member": "F_O, S = 1/2", "note": "never the lowest charge", "HSE06": -24.8, "DD-PBE0": -26.4, "r²SCAN": -25.2, "PBEsol": -9.56}, {"member": "Ge_Al, S = 1/2", "note": "never the lowest charge", "HSE06": 14.9, "DD-PBE0": 14.3, "r²SCAN": 15.6, "PBEsol": 17.7}, {"member": "H_i, S = 1/2", "note": "never the lowest charge", "HSE06": -23.3, "DD-PBE0": -24.6, "r²SCAN": -21.9, "PBEsol": -14.9}, {"member": "Hf_Al, S = 1/2", "note": "never the lowest charge", "HSE06": -18.7, "DD-PBE0": -20.0, "r²SCAN": -17.2, "PBEsol": -11.5}, {"member": "Mg_Al, S = 1/2", "note": "never the lowest charge", "HSE06": -25.6, "DD-PBE0": -26.2, "r²SCAN": -22.9, "PBEsol": -18.8}, {"member": "N_O, S = 1/2", "HSE06": -20.1, "DD-PBE0": -20.0, "r²SCAN": -20.4, "PBEsol": -17.2}, {"member": "Si_Al, S = 1/2", "note": "never the lowest charge", "HSE06": -30.2, "DD-PBE0": -31.3, "r²SCAN": -30.6, "PBEsol": -18.0}, {"member": "Zn_Al, S = 1/2", "HSE06": -25.3, "DD-PBE0": -26.4, "r²SCAN": -21.3, "PBEsol": -16.7}, {"member": "Zr_Al, S = 1/2", "note": "a small coupling of Zr is rough; never the lowest charge", "HSE06": -15.0, "DD-PBE0": -16.1, "r²SCAN": -14.0, "PBEsol": -9.52}], "agreement": {"margin": 1.0, "all methods": {"on_each_member's_sign": {"agree": 12, "disagree": 0}, "on_each_pair's_order": {"agree": 41, "disagree": 12, "too_close_to_tell": 13}}, "DD-PBE0 against HSE06": {"on_each_member's_sign": {"agree": 12, "disagree": 0}, "on_each_pair's_order": {"agree": 59, "disagree": 0, "too_close_to_tell": 7}, "mean_difference": -1.12, "mean_absolute_difference_as_percent_of_the_mean_size": 5.1, "mean_absolute_difference_in_changes_between_members_as_percent_of_their_mean_size": 4.0}, "r²SCAN against HSE06": {"on_each_member's_sign": {"agree": 12, "disagree": 0}, "on_each_pair's_order": {"agree": 57, "disagree": 1, "too_close_to_tell": 8}, "mean_difference": 1.31, "mean_absolute_difference_as_percent_of_the_mean_size": 6.7, "mean_absolute_difference_in_changes_between_members_as_percent_of_their_mean_size": 11.1}, "PBEsol against HSE06": {"on_each_member's_sign": {"agree": 12, "disagree": 0}, "on_each_pair's_order": {"agree": 46, "disagree": 9, "too_close_to_tell": 11}, "mean_difference": 8.19, "mean_absolute_difference_as_percent_of_the_mean_size": 36.8, "mean_absolute_difference_in_changes_between_members_as_percent_of_their_mean_size": 30.2}}}, {"quantity": "the principal hyperfine coupling of ¹⁷O, for the shell and along the axis where it's largest in HSE06, in MHz", "methods_and_checks": ["These are calculated by DFT in VASP, in HSE06, a dielectric-dependent PBE0, r²SCAN and PBEsol, all at HSE06's static structure, with no spin–orbit coupling. Even in the hybrids, a small isotropic part can be off by tens of per cent or more for that reason, as each record's tests on radicals show. Each cell has one k-point. For the same spin density a coupling goes as 1/S. Against measured couplings, HSE06's median error in size was 7% for nuclei other than transition-metal guests' own, which passed our check, and 39% for those, which missed it: d³ and d⁵ ions were too small, and the d⁷ and d⁸ ions of Co, Ni and Cu too large."], "members": [{"member": "C_Al, S = 1/2", "note": "never the lowest charge", "HSE06": -44.1, "DD-PBE0": -44.8, "r²SCAN": -51.4, "PBEsol": -39.6}, {"member": "Ca_Al, S = 1/2", "HSE06": -242.0, "DD-PBE0": -256.0, "r²SCAN": -251.0, "PBEsol": -182.0}, {"member": "Cl_O, S = 1/2", "note": "never the lowest charge", "HSE06": -61.8, "DD-PBE0": -62.9, "r²SCAN": -65.1, "PBEsol": -59.0}, {"member": "F_O, S = 1/2", "note": "never the lowest charge", "HSE06": -78.0, "DD-PBE0": -79.3, "r²SCAN": -82.3, "PBEsol": -75.1}, {"member": "Ge_Al, S = 1/2", "note": "never the lowest charge", "HSE06": -185.0, "DD-PBE0": -189.0, "r²SCAN": -186.0, "PBEsol": -172.0}, {"member": "H_i, S = 1/2", "note": "never the lowest charge", "HSE06": -88.6, "DD-PBE0": -91.0, "r²SCAN": -93.8, "PBEsol": -79.5}, {"member": "Hf_Al, S = 1/2", "note": "never the lowest charge"}, {"member": "Mg_Al, S = 1/2", "note": "never the lowest charge", "HSE06": -297.0, "DD-PBE0": -315.0, "r²SCAN": -310.0, "PBEsol": -202.0}, {"member": "N_O, S = 1/2", "HSE06": -48.3, "DD-PBE0": -49.1, "r²SCAN": -51.7, "PBEsol": -42.3}, {"member": "Si_Al, S = 1/2", "note": "never the lowest charge", "HSE06": -63.8, "DD-PBE0": -64.9, "r²SCAN": -67.4, "PBEsol": -61.5}, {"member": "Zn_Al, S = 1/2", "HSE06": -276.0, "DD-PBE0": -298.0, "r²SCAN": -275.0, "PBEsol": -178.0}, {"member": "Zr_Al, S = 1/2", "note": "a small coupling of Zr is rough; never the lowest charge", "HSE06": -145.0, "DD-PBE0": -150.0, "r²SCAN": -153.0, "PBEsol": -125.0}]}]}